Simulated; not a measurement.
{"formula": "Sc3RuIn3Si2", "space_group": "P-62m", "property": "plasma frequency and Fermi velocity", "method": {"name": "r²SCAN", "program": "The DFT code and BoltzTraP2 26.3.1", "known_error": "In our tests on 28 metals, its plasma frequencies missed the measured ones by 13% in the median and were mostly too high, most of all in the magnets Fe and FeSn, at 1.7 and 2.6 times the measured."}, "notes": ["BoltzTraP2 interpolated the bands from 126 irreducible k-points. The sums over the Fermi surface are at 300 K, without spin–orbit coupling. The plasma frequency is Drude's, unscreened. All electrons are taken to have one mean free path λ, which isn't calculated. Correlations that make electrons heavier are left out."], "structure": {"cell": {"a": 7.016, "c": 4.126}, "sites": [["Sc", "3f", 0.4055, 0, 0], ["Ru", "1a", 0, 0, 0], ["In", "3g", 0.7475, 0, 0.5], ["Si", "2d", "1/3", "2/3", 0.5]], "relaxed_in": "r²SCAN", "starting_structure": "a guess, made by putting other elements into a known structure and scaling its cell"}, "values": {"plasma_frequency_eV": 2.43, "rms_fermi_velocity_1e5_m_per_s": 3.78, "resistivity_times_mean_free_path_1e-16_ohm_m2": 33.2, "lowest_plasma_frequency_eV": 2.31, "highest_plasma_frequency_eV": 2.67, "resistivity_times_mean_free_path_along_best_axis_1e-16_ohm_m2": 26.0, "resistivity_times_mean_free_path_along_worst_axis_1e-16_ohm_m2": 38.5}, "ground_state": {"method": "r²SCAN", "program": "dft", "energy_above_hull_meV_per_atom": 153, "magnetic_order": "none"}, "notes_on_the_results": {"notes": ["The plasma frequency is 2.31 eV in the ab plane and 2.67 along c, with a root mean square of 2.43. On their own k-mesh, these sums have 0.31 states per eV and atom at the Fermi level.", "The resistivity times λ is 38.5 × 10⁻¹⁶ Ω m² in the ab plane and 26.0 along c, with a harmonic mean of 33.2."]}, "run_times": {"this_property": ["r²SCAN single point with band energies (9 atoms, 360 k-points, bands at 48 k-points): 11 s on 4 vCPUs (AMD EPYC).", "r²SCAN single point with band energies, 2 runs (9 atoms, 360 k-points): 12 s (bands at 126 k-points) and 18 s (bands at 320 k-points) on 16 vCPUs (AMD EPYC).", "BoltzTraP2, band interpolation and Boltzmann transport, 2 runs (9 atoms, 6 bands): 2 s (48 irreducible k-points) and 3 s (126 irreducible k-points) on 4 vCPUs (AMD EPYC).", "Together these used 9.1 vCPU-minutes."]}}